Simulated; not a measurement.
{"series": "Adsorption of H2S on β-Si₃N₄(0001), beyond DFT", "what_changes": "how the surface is ended", "about": "These values are gathered from the members' own records, and the series may have further members that aren't given here. A pair of members is compared in the methods that have both. The methods disagree on it if two put it in opposite orders, each by more than any stated margin, and it's otherwise too close to tell if one is within that margin. Signs are counted likewise. A percentage is null where the mean size is within the margin. Agreement between methods doesn't show that they're right.", "quantities": [{"quantity": "adsorption energy, in eV", "methods_and_checks": ["Plane-wave PAW DFT, with one adsorbate in a periodic slab's cell. A learned potential proposed the poses, r²SCAN+rVV10 relaxed the best, and the other functionals took its lowest structure, which they relaxed again on metals and left as it was elsewhere, so another form may be lower in them. Each value is for the lowest structure found in which the adsorbate stays whole, counted from the clean slab and the free adsorbate, and is negative for binding. A member that reacted in every start, or in effect in its lowest structure, is missing. Reactions weren't searched for and no barrier was calculated, so a member with no remark on a lower product may be only metastable too. Members can also differ in their cell, as each one's coverage shows, and unlike surfaces in their slab's thickness and in how fully they're ended. The methods beyond DFT are single points on r²SCAN+rVV10's structures. The RPA takes the whole slab and PBEsol's orbitals, and rSE adds renormalised single excitations. A CCSD(T)-corrected value is RPA+rSE's on the slab, or failing that r²SCAN+rVV10's, plus CCSD(T)'s difference from it on a capped cluster."], "members": [{"member": "bare β-Si₃N₄(0001)", "note": "0.7 per nm²; S bonded to the surface's Si at 2.31 Å; counted from a metastable form of the clean slab; the search also met a lower product of a reaction, at -3.35 eV in r²SCAN+rVV10; in r²SCAN+rVV10 its class is unchecked against measurements; in CCSD(T) its class is unchecked against measurements", "CCSD(T)-corrected": -1.46, "RPA+rSE": -1.43, "RPA": -1.32, "r²SCAN+rVV10": -1.53, "rev-vdW-DF2": -1.42, "RPBE-D3": -1.34, "HSE06-D3": -1.61, "ωB97M-V": -1.47}, {"member": "β-Si₃N₄(0001) with 6.0 Cl and 6.0 NH per nm²", "note": "0.7 per nm²; no bond to the surface; in r²SCAN+rVV10 its class is unchecked against measurements; in CCSD(T) its class is unchecked against measurements", "CCSD(T)-corrected": -0.16, "RPA+rSE": -0.15, "RPA": -0.12, "r²SCAN+rVV10": -0.16, "rev-vdW-DF2": -0.15, "RPBE-D3": -0.17, "HSE06-D3": -0.2, "ωB97M-V": -0.17}, {"member": "β-Si₃N₄(0001) with 6.0 F and 6.0 NH per nm²", "note": "0.7 per nm²; no bond to the surface; in r²SCAN+rVV10 its class is unchecked against measurements; in CCSD(T) its class is unchecked against measurements", "CCSD(T)-corrected": -0.26, "RPA+rSE": -0.28, "RPA": -0.21, "r²SCAN+rVV10": -0.3, "rev-vdW-DF2": -0.27, "RPBE-D3": -0.28, "HSE06-D3": -0.33, "ωB97M-V": -0.31}, {"member": "β-Si₃N₄(0001) with 6.0 Si–H and 6.0 NH per nm²", "note": "0.7 per nm²; no bond to the surface; in r²SCAN+rVV10 its class is unchecked against measurements; in CCSD(T) its class is unchecked against measurements", "CCSD(T)-corrected": -0.25, "RPA+rSE": -0.25, "RPA": -0.19, "r²SCAN+rVV10": -0.27, "rev-vdW-DF2": -0.25, "RPBE-D3": -0.29, "HSE06-D3": -0.33, "ωB97M-V": -0.29}, {"member": "β-Si₃N₄(0001) with 6.0 NH₂ and 6.0 NH per nm²", "note": "0.7 per nm²; hydrogen-bonded; in r²SCAN+rVV10 its class is unchecked against measurements; in CCSD(T) its class is unchecked against measurements", "CCSD(T)-corrected": -0.25, "RPA+rSE": -0.26, "RPA": -0.18, "r²SCAN+rVV10": -0.32, "rev-vdW-DF2": -0.28, "RPBE-D3": -0.33, "HSE06-D3": -0.36, "ωB97M-V": -0.28}, {"member": "β-Si₃N₄(0001) with 6.0 OH and 6.0 NH per nm²", "note": "0.7 per nm²; hydrogen-bonded; counted from a metastable form of the clean slab; in r²SCAN+rVV10 its class is unchecked against measurements; in CCSD(T) its class is unchecked against measurements", "CCSD(T)-corrected": -0.3, "RPA+rSE": -0.3, "RPA": -0.23, "r²SCAN+rVV10": -0.33, "rev-vdW-DF2": -0.3, "RPBE-D3": -0.32, "HSE06-D3": -0.37, "ωB97M-V": -0.32}], "agreement": {"margin": 0.05, "all methods": {"on_each_member's_sign": {"agree": 6, "disagree": 0}, "on_each_pair's_order": {"agree": 9, "disagree": 0, "too_close_to_tell": 6}}, "RPA+rSE against CCSD(T)-corrected": {"on_each_member's_sign": {"agree": 6, "disagree": 0}, "on_each_pair's_order": {"agree": 9, "disagree": 0, "too_close_to_tell": 6}, "mean_difference": 0.00167, "mean_absolute_difference_as_percent_of_the_mean_size": 2.6, "mean_absolute_difference_in_changes_between_members_as_percent_of_their_mean_size": 4.7}, "RPA against CCSD(T)-corrected": {"on_each_member's_sign": {"agree": 6, "disagree": 0}, "on_each_pair's_order": {"agree": 9, "disagree": 0, "too_close_to_tell": 6}, "mean_difference": 0.0717, "mean_absolute_difference_as_percent_of_the_mean_size": 16.0, "mean_absolute_difference_in_changes_between_members_as_percent_of_their_mean_size": 8.6}, "r²SCAN+rVV10 against CCSD(T)-corrected": {"on_each_member's_sign": {"agree": 6, "disagree": 0}, "on_each_pair's_order": {"agree": 9, "disagree": 0, "too_close_to_tell": 6}, "mean_difference": -0.0383, "mean_absolute_difference_as_percent_of_the_mean_size": 8.6, "mean_absolute_difference_in_changes_between_members_as_percent_of_their_mean_size": 7.7}, "rev-vdW-DF2 against CCSD(T)-corrected": {"on_each_member's_sign": {"agree": 6, "disagree": 0}, "on_each_pair's_order": {"agree": 9, "disagree": 0, "too_close_to_tell": 6}, "mean_difference": 0.00167, "mean_absolute_difference_as_percent_of_the_mean_size": 3.4, "mean_absolute_difference_in_changes_between_members_as_percent_of_their_mean_size": 6.2}, "RPBE-D3 against CCSD(T)-corrected": {"on_each_member's_sign": {"agree": 6, "disagree": 0}, "on_each_pair's_order": {"agree": 9, "disagree": 0, "too_close_to_tell": 6}, "mean_difference": -0.00833, "mean_absolute_difference_as_percent_of_the_mean_size": 10.8, "mean_absolute_difference_in_changes_between_members_as_percent_of_their_mean_size": 16.4}, "HSE06-D3 against CCSD(T)-corrected": {"on_each_member's_sign": {"agree": 6, "disagree": 0}, "on_each_pair's_order": {"agree": 9, "disagree": 0, "too_close_to_tell": 6}, "mean_difference": -0.0867, "mean_absolute_difference_as_percent_of_the_mean_size": 19.4, "mean_absolute_difference_in_changes_between_members_as_percent_of_their_mean_size": 10.2}, "ωB97M-V against CCSD(T)-corrected": {"on_each_member's_sign": {"agree": 6, "disagree": 0}, "on_each_pair's_order": {"agree": 9, "disagree": 0, "too_close_to_tell": 6}, "mean_difference": -0.0267, "mean_absolute_difference_as_percent_of_the_mean_size": 6.0, "mean_absolute_difference_in_changes_between_members_as_percent_of_their_mean_size": 4.5}}}]}